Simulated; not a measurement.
{"material": "Fm-3m K₂PdCl₆(111) on P6₃/mmc MoTe₂(0001)", "family": "junctions of semiconductors and insulators", "design": {"substrate": "MoTe2", "film": "K2PdCl6", "fit": 1}, "method": "One abrupt interface between two stoichiometric slabs in vacuum, at 0 K, with the film strained to the substrate. Indices are on the axes of each space group's standard setting. Each crystal was relaxed beforehand in r²SCAN+rVV10 in VASP. The learned potential PET-MAD ranked its faces and endings, and with D3 chose the arrangement, and but for magnetic metals and some other magnets set the film's thinning and inner displacements and each slab's far face, which DFT holds as they are. r²SCAN+rVV10 in our DFT code (PAW, 480 eV, dipole correction) relaxed up to 6 Å on each side of the interface, and the same atoms of each slab alone, for up to three pairs of endings. The values are those of the pair with the highest work of separation less the cost of its two cuts, which is the potential's less what the bare slabs gain in DFT. Band edges are those of the unstrained bulk crystals in HSE06, plus any spin–orbit shift from r²SCAN in VASP, lined up by the atoms' potentials in each slab's middle, and followed to the interface along any field there.", "check_against_measurements": {"summary": "The valence offsets were compared with published measurements on 103 pairs, whatever face was measured, and the conduction offsets on 40, many of them derived from measured gaps. They were 0.91 and 0.93 eV off (root mean square). Half of the valence offsets were within 0.38 eV, but 19 missed by over 1 eV, and the worst by 3.9 eV. Sorted afterwards, those with a face that is said to be made neutral by a partly filled plane, or with a warning of a field, did no better than predicting no change, and those with a gap of over 6 eV were about 1.2 eV off. The work and the dipole are unchecked. About a fifth of the library was added after this comparison: most of its magnets, ordered alloys and semimetals, every crystal of over 24 atoms, and those with Pr, Nd or a noble gas.", "properties": {"valence offset": {"bar": "missed, with a mean error in a change of 0.92 eV, against a bar of 0.35 and 1.76 for predicting no change", "least_change_taken_as_resolved": "0.95 eV"}, "conduction offset": {"bar": "missed, with a mean error in a change of 0.70 eV, against a bar of 0.35 and 1.42 for predicting no change", "least_change_taken_as_resolved": "0.95 eV"}}}, "known_limit": "Our DFT code often warns that a k-mesh, which is shifted off Γ, lacks the crystal's symmetry. For 107 bulk crystals with that warning, the HSE06 gaps were within 0.1 eV of VASP's. Its effect on the slabs is untested.", "warnings": ["Nothing tests how far the two crystals would react in time, or whether this interface could be grown. Other faces, endings or oxygen contents can give very different values."], "caution": "Some of these results are doubtful; see the notes after them.", "substrate": {"formula": "MoTe2", "space_group": "P6_3/mmc", "lattice_lengths_A": [3.546, 3.546, 14.239], "face": "(0001)", "cells_in_the_ending": 1, "outer_planes_before_relaxing": "Te, Mo at 1.8 Å", "on_the_relaxed_bare_face": "each element's outermost atom lies at a depth of 0.0 Å for Te and 1.8 Å for Mo", "hse06_gap_eV": 1.21, "r2scan_rvv10_gap_without_spin_orbit_coupling_eV": 0.9, "spin_orbit_coupling_included": true, "bare_ionisation_energy_eV": 5.14, "bare_electron_affinity_eV": 3.93}, "film": {"formula": "K2PdCl6", "space_group": "Fm-3m", "lattice_lengths_A": [9.62, 9.62, 9.62], "face": "(111)", "cells_in_the_ending": 1, "outer_planes_before_relaxing": "KCl₃, Pd at 1.4 Å, KCl₃ at 2.7 Å", "on_the_relaxed_bare_face": "each element's outermost atom lies at a depth of 0.0 Å for Cl, 0.3 Å for K and 1.3 Å for Pd", "note": "The lattice lengths are the unstrained crystal's, and the bare levels the strained film's.", "hse06_gap_eV": 2.14, "r2scan_rvv10_gap_without_spin_orbit_coupling_eV": 1.23, "spin_orbit_coupling_included": true, "bare_ionisation_energy_eV": 7.73, "bare_electron_affinity_eV": 5.59}, "fit": "1 cell of K₂PdCl₆(111) on 4 of MoTe₂(0001), with [1-10] along [11-20], in 43.6 Å² and 84 atoms; the film is strained by +4.2% and +4.2% in the plane and −2.9% along its normal", "values": {"valence_offset_eV": -1.61, "conduction_offset_eV": -0.68, "work_of_separation_J_per_m2": 0.29, "shortest_distance_across_A": 3.71, "interface_dipole_eV": 0.98, "alignment": "staggered (type II), with the lower conduction edge in K₂PdCl₆ and the higher valence edge in MoTe₂"}, "standard_errors": {"valence_offset_eV": 0.2, "conduction_offset_eV": 0.2, "interface_dipole_eV": 0.2}, "definitions": {"valence_offset_eV": "The film's valence edge less the substrate's.", "conduction_offset_eV": "The film's conduction edge less the substrate's.", "work_of_separation_J_per_m2": "The energy to part the interface into two relaxed slabs, with the film still strained.", "shortest_distance_across_A": "The shortest distance between an atom of the substrate and one of the film.", "interface_dipole_eV": "How far joining raises the film's levels against the substrate's, from where a common vacuum level puts them.", "standard_errors": "Rough allowances for tied endings, a field in a slab, charge in r²SCAN's bands or a semimetal's gap on the k-mesh. They aren't statistical, and leave out the method's own error."}, "search": ["the learned potential PET-MAD, with D3's dispersion, relaxed 32 placings, and has a work of separation of 0.41 J/m² for this one", "MoTe₂ ends, before relaxing and in one cell of its face, in Te, Mo at 1.8 Å", "K₂PdCl₆ ends, before relaxing and in one cell of its face, in KCl₃, Pd at 1.4 Å, KCl₃ at 2.7 Å"], "other_endings": [], "bonding": "shortest distance across 3.71 Å (Cl–Te, the film's atom first); contacts within 1.17 times their covalent radii and 0.7 Å of both atoms' shortest: none", "structure": {"cell_A": [[7.092, 0.0, 0.0], [-3.546, 6.142, 0.0], [0.0, 0.0, 60.48]], "symbols": "Te Mo Te Te Mo Te Te Mo Te Te Mo Te Te Mo Te Te Mo Te Te Mo Te Te Mo Te Te Mo Te Te Mo Te Te Mo Te Te Mo Te Te Mo Te Te Mo Te Te Mo Te Te Mo Te K Cl Cl Cl Pd Cl Cl Cl K K Cl Cl Cl Pd Cl Cl Cl K K Cl Cl Cl Pd Cl Cl Cl K K Cl Cl Cl Pd Cl Cl Cl K", "substrate_atoms": 48, "positions_from_the_learned_potential_A": [[1.77, 1.02, 6.81], [-0.01, 2.05, 8.6], [1.77, 1.02, 10.39], [0.0, 2.05, 13.87], [1.77, 1.02, 15.66], [0.0, 2.05, 17.46], [1.77, 1.02, 20.99], [0.0, 2.05, 22.78], [1.77, 1.02, 24.58], [-0.0, 2.05, 28.06], [1.77, 1.03, 29.86], [-0.01, 2.05, 31.64], [-0.0, 4.09, 6.81], [-1.78, 5.12, 8.6], [-0.01, 4.09, 10.39], [-1.77, 5.12, 13.87], [0.0, 4.09, 15.66], [-1.77, 5.12, 17.46], [0.0, 4.09, 20.99], [-1.77, 5.12, 22.78], [0.0, 4.09, 24.58], [-1.78, 5.12, 28.06], [-0.0, 4.1, 29.85], [-1.78, 5.11, 31.64], [5.31, 1.02, 6.81], [3.54, 2.05, 8.6], [5.31, 1.02, 10.39], [3.55, 2.05, 13.87], [5.32, 1.02, 15.66], [3.55, 2.05, 17.46], [5.32, 1.02, 20.99], [3.55, 2.05, 22.78], [5.32, 1.02, 24.58], [3.54, 2.05, 28.06], [5.32, 1.02, 29.85], [3.55, 2.06, 31.64], [3.54, 4.09, 6.81], [1.77, 5.12, 8.6], [3.54, 4.09, 10.39], [1.77, 5.12, 13.87], [3.55, 4.09, 15.66], [1.77, 5.12, 17.46], [3.55, 4.09, 20.99], [1.77, 5.12, 22.78], [3.55, 4.09, 24.58], [1.77, 5.12, 28.05], [3.54, 4.1, 29.85], [1.77, 5.12, 31.65], [1.79, 5.11, 53.37], [3.47, 1.97, 53.66], [0.14, 2.0, 53.67], [-1.78, 5.24, 53.67], [1.79, 1.02, 52.36], [0.13, 0.09, 51.01], [3.42, 0.05, 51.0], [1.8, 2.92, 51.01], [-1.76, 3.06, 50.98], [1.79, 1.02, 48.22], [-0.08, 4.02, 48.21], [3.68, 4.03, 48.22], [5.32, 1.15, 48.21], [-1.76, 3.07, 46.9], [3.66, 2.12, 45.59], [-0.1, 2.11, 45.57], [-1.76, 4.99, 45.58], [1.79, 5.11, 45.57], [-1.76, 3.07, 42.82], [3.46, 6.07, 42.81], [0.13, 6.08, 42.83], [1.78, 3.19, 42.81], [1.79, 5.12, 41.5], [0.12, 4.16, 40.19], [3.44, 4.15, 40.18], [5.33, 0.89, 40.19], [1.79, 1.02, 40.18], [1.78, 5.11, 37.52], [3.41, 1.98, 37.37], [0.14, 1.98, 37.37], [-1.78, 5.29, 37.36], [1.77, 1.04, 36.0], [0.06, 0.06, 34.7], [3.47, 0.05, 34.69], [1.77, 3.01, 34.69], [-1.77, 3.09, 35.13]], "relaxed_positions_A": [[1.77, 1.02, 6.81], [-0.01, 2.05, 8.6], [1.77, 1.02, 10.39], [0.0, 2.05, 13.87], [1.77, 1.02, 15.66], [0.0, 2.05, 17.46], [1.77, 1.02, 20.99], [0.0, 2.05, 22.78], [1.77, 1.02, 24.58], [0.0, 2.05, 28.05], [1.77, 1.03, 29.85], [-0.02, 2.06, 31.62], [-0.0, 4.09, 6.81], [-1.78, 5.12, 8.6], [-0.01, 4.09, 10.39], [-1.77, 5.12, 13.87], [0.0, 4.09, 15.66], [-1.77, 5.12, 17.46], [0.0, 4.09, 20.99], [-1.77, 5.12, 22.78], [0.0, 4.09, 24.58], [-1.78, 5.13, 28.05], [0.0, 4.1, 29.83], [-1.78, 5.11, 31.62], [5.31, 1.02, 6.81], [3.54, 2.05, 8.6], [5.31, 1.02, 10.39], [3.55, 2.05, 13.87], [5.32, 1.02, 15.66], [3.55, 2.05, 17.46], [5.32, 1.02, 20.99], [3.55, 2.05, 22.78], [5.32, 1.02, 24.58], [3.54, 2.05, 28.05], [5.32, 1.02, 29.83], [3.56, 2.06, 31.62], [3.54, 4.09, 6.81], [1.77, 5.12, 8.6], [3.54, 4.09, 10.39], [1.77, 5.12, 13.87], [3.55, 4.09, 15.66], [1.77, 5.12, 17.46], [3.55, 4.09, 20.99], [1.77, 5.12, 22.78], [3.55, 4.09, 24.58], [1.77, 5.12, 28.03], [3.54, 4.1, 29.83], [1.77, 5.12, 31.64], [1.78, 5.11, 53.37], [3.46, 1.97, 53.65], [0.13, 2.0, 53.67], [-1.79, 5.25, 53.66], [1.78, 1.03, 52.35], [0.12, 0.1, 51.0], [3.41, 0.06, 50.99], [1.79, 2.92, 51.0], [-1.76, 3.07, 50.97], [1.78, 1.03, 48.21], [-0.09, 4.03, 48.2], [3.67, 4.04, 48.21], [5.32, 1.15, 48.2], [-1.77, 3.08, 46.89], [3.65, 2.12, 45.58], [-0.11, 2.11, 45.57], [-1.77, 4.99, 45.57], [1.78, 5.12, 45.56], [-1.77, 3.07, 42.82], [3.45, 6.08, 42.8], [0.12, 6.09, 42.82], [1.77, 3.2, 42.8], [1.78, 5.12, 41.49], [0.11, 4.17, 40.18], [3.44, 4.16, 40.17], [5.32, 0.9, 40.18], [1.78, 1.03, 40.17], [1.77, 5.12, 37.45], [3.43, 1.98, 37.41], [0.13, 1.99, 37.41], [-1.78, 5.27, 37.41], [1.77, 1.03, 36.05], [0.07, 0.06, 34.75], [3.46, 0.05, 34.75], [1.77, 2.99, 34.75], [-1.77, 3.08, 35.11]], "largest_force_eV_per_A": 0.028}, "notes_on_the_results": {"warnings": ["In r²SCAN's narrower gaps the two crystals' bands overlap, so charge that passes between them may make the offsets too small."]}, "run_times": ["structure search with the learned potential PET-MAD and D3 (84 atoms): 150 s on 16 vCPUs (AMD EPYC).", "r²SCAN+rVV10 potentials and edges of a bulk crystal in our DFT code, 2 runs (6 to 9 atoms): 4 to 6 s each on 16 vCPUs (AMD EPYC).", "HSE06 band edges of a bulk crystal in our DFT code, 2 runs (6 to 9 atoms): 10 to 31 s each on 16 vCPUs (AMD EPYC, Intel Xeon).", "r²SCAN+rVV10 relaxation of a slab in our DFT code, 3 runs (36 to 84 atoms): 36 to 273 s each on 16 vCPUs (AMD EPYC, Intel Xeon).", "r²SCAN+rVV10 single point of a slab in our DFT code, 3 runs (36 to 84 atoms): 31 to 144 s each on 16 vCPUs (Intel Xeon)."]}